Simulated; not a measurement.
{"formula": "Gd2LuSbO7", "space_group": "Imma", "property": "orbital make-up of the electronic states", "method": {"name": "r²SCAN, with Löwdin's projections of the states", "program": "our DFT code", "known_error": "In our tests on 61 crystals, our DFT code and VASP agreed within 0.05 eV on a centre and 1 point on a share nine times in ten, but another choice of orbitals often changes a share by 10 to 60% of itself, and typically moves a centre by 0.1 eV, or by 0.3 for an early metal's d and 0.7 for a metal's p."}, "notes": ["Our DFT code projects the states on free atoms' orbitals, made orthogonal by Löwdin's method, and our own script averages over energy, so counts and shares are approximate.", "A shell's centre is the mean energy of the middle 80% of its filled states, over all its element's atoms, and its marks are the means around their 10% and 90% points. Its count includes its share of the bonds, so a formally empty shell has one too.", "What a shell has below the lowest energy that is counted, as in the 2s bands of N, O and F, is left out, so its count can be short.", "r²SCAN puts Gd's filled 4f states about 3 eV too high, and its empty ones too low.", "Energies are from the valence-band top, and states are counted down to −12 eV, or −17 for Sb 5s. A shell may have gaps between its marks, so its centre is a mean and needn't be a level. Weight in a distant band can pull a mark far out, and the centre too.", "The shares of the highest filled and the lowest empty state are means over any states that are degenerate with them. Those within 0.3 eV can differ, since a flatter band nearby can outweigh that state.", "The rest of the states lies in shells that aren't named, such as most elements' outer s, or in no orbital, as between the atoms. Most metals' empty p shells aren't projected on, so their neighbours' counts and shares take in part of that weight.", "The d shells of Gd and Lu are wide enough to take in part of the neighbours' states, so their weight in the filled states can be too high.", "r²SCAN puts Lu's filled 4f levels too high, so their centre is too shallow, and their share of the highest filled states can be too high.", "The remaining notes are on the crystal's structure and ground state.", "The gap in r²SCAN is typically 20 to 30% too narrow, by our tests.", "With spin–orbit coupling a gap in r²SCAN is usually too narrow, so it needn't be nearer the real one than the gap without.", "r²SCAN can choose the wrong magnetic order, or give one to a crystal that really has none."], "structure": {"cell": {"a": 7.42, "b": 7.534, "c": 10.561}, "sites": [["Gd", "4a", 0, 0, 0], ["Gd", "4c", 0.25, 0.25, 0.25], ["Lu", "4d", 0.25, 0.25, 0.75], ["Sb", "4b", 0, 0, 0.5], ["O", "4e", 0, 0.25, 0.1309], ["O", "4e", 0, 0.25, 0.4388], ["O", "4e", 0, 0.25, 0.8592], ["O", "16j", 0.1964, 0.0225, 0.6247]], "relaxed_in": "r²SCAN", "starting_structure": "a guess, made by putting other elements into another crystal's structure, and relaxing or resizing it with learned potentials"}, "values": {"filled_shells": {"Gd 5d": {"electrons_per_atom": 1.1, "centre_eV": -3.0, "lower_mark_eV": -4.5, "upper_mark_eV": -1.6}, "Gd 4f": {"electrons_per_atom": 7.1, "centre_eV": -3.1, "lower_mark_eV": -3.4, "upper_mark_eV": -2.5}, "Lu 5d": {"electrons_per_atom": 1.2, "centre_eV": -3.0, "lower_mark_eV": -5.1, "upper_mark_eV": -1.5}, "Lu 4f": {"electrons_per_atom": 14.0, "centre_eV": -1.63, "lower_mark_eV": -2.2, "upper_mark_eV": -1.0}, "Sb 5s": {"electrons_per_atom": 0.7, "centre_eV": -8.35, "lower_mark_eV": -9.1, "upper_mark_eV": -5.8}, "Sb 5p": {"electrons_per_atom": 1.1, "centre_eV": -5.08, "lower_mark_eV": -6.7, "upper_mark_eV": -3.3}, "O 2p": {"electrons_per_atom": 5.0, "centre_eV": -2.62, "lower_mark_eV": -5.0, "upper_mark_eV": -1.0}}, "shares_within_0.3_eV_of_the_valence_band_top_percent": {"O 2p": 70, "Lu 4f": 25, "Gd 5d": 1, "Gd 4f": 1, "Lu 5d": 1, "the rest": 2}, "shares_within_0.3_eV_of_the_conduction_band_bottom_percent": {"Sb 5s": 29, "O 2p": 23, "Gd 5d": 10, "Gd 4f": 4, "Lu 5d": 3, "the rest": 31}, "shares_of_the_highest_filled_state_percent": {"O 2p": 76, "Lu 4f": 21, "Gd 5d": 1, "Gd 4f": 1, "the rest": 2}, "shares_of_the_lowest_empty_state_percent": {"Sb 5s": 29, "O 2p": 21, "Gd 5d": 9, "Lu 5d": 3, "the rest": 38}}, "ground_state": {"method": "r²SCAN", "program": "our DFT code", "energy_above_hull_meV_per_atom": 8, "magnetic_order": "antiferromagnetic"}, "notes_on_the_results": {"notes": ["These states are calculated without spin–orbit coupling, which would split Gd 4f, Lu 4f and Sb 5p."]}, "run_times": {"this_property": ["Our DFT code, r²SCAN single point with density of states (22 atoms, 4×4×4 k-mesh, 9×9×9 k-mesh for the density of states, spin-polarised): 5.5 min on 16 vCPUs (Intel Xeon)."]}}